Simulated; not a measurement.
{"formula": "Mn4Pt15Zn", "space_group": "P4/mmm", "property": "magnetic ground state among collinear orders", "method": {"name": "r²SCAN", "program": "dft", "known_error": "On metals of V to Ni other than oxides and halides in our tests, it told rightly whether a magnet has a net moment or is an antiferromagnet in 82 of 96, made strong magnets' net moments 14% too large on average, and gave moments to 13 of 22 that have no magnetic order. Its competing phases and elements may have used any of our builds. Put on one zero, their energies agreed within 0.13 meV per atom in nine of ten, but about one magnetic run in fifty ended in another state."}, "notes": ["The moments are spins alone, and a site's is that within a sphere whose radius is about 0.4 of its atom's shortest bond.", "A label such as Mn1 counts that element's sites, in the structure's order.", "The values with spin–orbit coupling rest on a further run, with no atom moved and the spins started along c. All the others leave it out.", "The polarisation is averaged over about 0.1 eV.", "Moments that are too large can reverse the polarisation's sign, as they do in iron.", "In our tests r²SCAN made most magnetic metals' net moments too large, a few by over half. A weak moment can be several times too large, and even a large one may not be real."], "caution": "Some of these results are doubtful; see the notes after them.", "values": {"magnetic_order": "ferromagnetic", "kind_of_order_is_decided_in_this_method": true, "net_moment_μB_per_formula_unit": 18.11, "magnetisation_T": 0.71, "site_moments_μB": {"Mn1": 4.05, "Mn2": 4.06, "Pt2": 0.21, "Pt3": 0.16, "Pt4": 0.21, "Pt5": 0.07, "Pt6": 0.2}, "spin_polarisation_at_fermi_level_percent": 21, "with_spin_orbit": {"sizes_of_spin_moments_μB": {"Mn": 4.04, "Pt": {"from": 0.01, "to": 0.2}}, "net_spin_moment_μB_per_formula_unit": 18.16}, "without_it_on_the_same_k_points": {"sizes_of_spin_moments_μB": {"Mn": 4.06, "Pt": {"from": 0.02, "to": 0.22}}, "net_spin_moment_μB_per_formula_unit": 18.39}, "list_of_orders": [{"order": "parallel spins", "energy_meV_per_magnetic_atom": 0}, {"order": "spins opposed in none of the Mn1–Mn1 pairs at 3.91 Å, none of the Mn2–Mn2 pairs at 3.91 Å, none of the Mn1–Mn2 pairs at 3.92 Å and all of the Mn1–Mn1 pairs at 7.77 Å", "energy_meV_per_magnetic_atom": 6.4}, {"order": "spins opposed in none of the Mn1–Mn1 pairs at 3.91 Å, 1/5 of the Mn2–Mn2 pairs at 3.91 Å, none of the Mn1–Mn2 pairs at 3.92 Å and none of the Mn1–Mn1 pairs at 7.77 Å", "energy_meV_per_magnetic_atom": 10.1}, {"order": "spins opposed in all of the Mn1–Mn1 pairs at 3.91 Å, 4/5 of the Mn2–Mn2 pairs at 3.91 Å, none of the Mn1–Mn2 pairs at 3.92 Å and none of the Mn1–Mn1 pairs at 7.77 Å", "energy_meV_per_magnetic_atom": 43}]}, "structure": {"cell": {"a": 3.908, "c": 19.509}, "sites": [["Mn", "2g", 0, 0, 0.1989], ["Mn", "2g", 0, 0, 0.3999], ["Pt", "1c", 0.5, 0.5, 0], ["Pt", "2e", 0, 0.5, 0.5], ["Pt", "2h", 0.5, 0.5, 0.1994], ["Pt", "2h", 0.5, 0.5, 0.3998], ["Pt", "4i", 0, 0.5, 0.0994], ["Pt", "4i", 0, 0.5, 0.2996], ["Zn", "1a", 0, 0, 0]], "relaxed_in": "r²SCAN", "starting_structure": "a guess, made by putting other elements into another crystal's structure, and relaxing or resizing it with learned potentials"}, "ground_state": {"method": "r²SCAN", "program": "dft", "energy_above_hull_meV_per_atom": 0}, "notes_on_the_results": {"notes": ["By their coarse meshes of k-points, the list's energies can be several meV off.", "This is the lowest state found from 25 collinear starts. The list's distances and energies, per Mn, are from rougher runs with fewer k-points, on the structure relaxed from parallel spins. With the two compared states relaxed and with the full k-points, the best other state lies 6.4 meV per Mn higher. The list leaves out further states, from +10.5 up."]}}